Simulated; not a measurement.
{"formula": "SrMnAl9", "space_group": "P6_3/mmc", "property": "magnetic ground state among collinear orders", "method": {"name": "r²SCAN", "program": "dft", "known_error": "On metals of V to Ni other than oxides and halides in our tests, it told rightly whether a magnet has a net moment or is an antiferromagnet in 82 of 96, made strong magnets' net moments 14% too large on average, and gave moments to 13 of 22 that have no magnetic order. Its competing phases and elements may have used any of our builds. Put on one zero, their energies agreed within 0.13 meV per atom in nine of ten, but about one magnetic run in fifty ended in another state."}, "notes": ["The moments are spins alone, and a site's is that within a sphere whose radius is about 0.4 of its atom's shortest bond.", "Plain r²SCAN's moments in the antiferromagnetic metals that we tested were about right where the measured ones are large, but 1 to 2 μB too high where those are about 2 μB or less. Plain r²SCAN also gives moments, small or large, to many metals that have no magnetic order."], "caution": "Some of these results are doubtful; see the notes after them.", "values": {"magnetic_order": "antiferromagnetic", "kind_of_order_is_decided_in_this_method": true, "net_moment_μB_per_formula_unit": 0.0, "site_moments_μB": {"Mn": [1.89, -1.89]}, "list_of_orders": [{"order": "spins opposed in all of the Mn–Mn pairs at 5.98 Å and none at 7.45 Å", "energy_meV_per_magnetic_atom": -6.6}, {"order": "the ground state's order (spins opposed in half of the Mn–Mn pairs at 5.98 Å and none at 7.45 Å)", "energy_meV_per_magnetic_atom": -5.3}, {"order": "parallel spins", "energy_meV_per_magnetic_atom": 0}, {"order": "spins opposed in 2/3 of the Mn–Mn pairs at 5.98 Å and 2/3 at 7.45 Å", "energy_meV_per_magnetic_atom": 11.1}]}, "structure": {"cell": {"a": 7.443, "c": 8.356}, "sites": [["Sr", "2b", 0, 0, 0.25], ["Mn", "2c", "1/3", "2/3", 0.25], ["Al", "6h", 0.5283, 0.0566, 0.25], ["Al", "12k", 0.2099, 0.4198, 0.0207]], "relaxed_in": "r²SCAN", "starting_structure": "a guess, made by putting other elements into a known structure and scaling its cell"}, "ground_state": {"method": "r²SCAN", "program": "dft", "energy_above_hull_meV_per_atom": 52}, "notes_on_the_results": {"notes": ["By their coarse meshes of k-points, the list's energies can be several meV off.", "Spins are opposed in half of the Mn–Mn pairs at 5.99 Å and in none at 7.44 Å. The spins form (001) layers 4.2 Å apart, two up and two down.", "This is the lowest state found from ten collinear starts. The list's distances and energies, per Mn, are from rougher runs with fewer k-points, on the structure relaxed from parallel spins. With the two compared states relaxed and with the full k-points, this state lies 38 meV per Mn below parallel spins. The order that is lowest in the list has no final run to set against this one, so the pattern of the opposed spins is in doubt. The list leaves out further states, from +12.6 up.", "In its magnetic order, a distortion shifts atoms by up to 0.07 Å, which is averaged out in the structure that is given."]}}